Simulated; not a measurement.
{"material": "Fm-3m Pd(100) on P6₃/mmc BaAgP(10-10)", "family": "metals on semiconductors and insulators", "design": {"substrate": "BaAgP", "film": "Pd", "fit": 1}, "method": "One abrupt interface between two stoichiometric slabs in vacuum, at 0 K, with the film strained to the substrate. Indices are on the axes of each space group's standard setting. Each crystal was relaxed beforehand in r²SCAN+rVV10 in VASP. The learned potential PET-MAD ranked its faces and endings, and with D3 chose the arrangement, and but for magnetic metals and some other magnets set the film's thinning and inner displacements and each slab's far face, which DFT holds as they are. r²SCAN+rVV10 in our DFT code (PAW, 480 eV, dipole correction) relaxed up to 6 Å on each side of the interface, and the same atoms of each slab alone, for up to three pairs of endings. The values are those of the pair with the highest work of separation less the cost of its two cuts, which is the potential's less what the bare slabs gain in DFT. Band edges are those of the unstrained bulk crystals in HSE06, plus any spin–orbit shift from r²SCAN in VASP, lined up by the atoms' potentials in each slab's middle, and followed to the interface along any field there.", "check_against_measurements": {"summary": "The barriers were compared with published measurements on 249 pairs, whatever face was measured and with a pair's two barriers related by its measured gap, and were 0.45 eV off for electrons and 0.53 for holes (root mean square), with the largest misses on wide gaps. Their differences between two substrates under one metal beat predicting none, though for electrons only narrowly without the gaps of over 5 eV, but those between two metals on one substrate didn't: they were 0.44 eV off against 0.38, though 70% of those measured at 0.2 eV or more had the right sign. The works were compared with those of 62 pairs, mostly from liquid drops on ceramics or glass and then raised by 28% (the median by which the solid metals' calculated surface energies exceed their liquids' measured surface tensions), and were 0.76 J/m² too high on average, most of all on nitrides, SiC and diamond, and their differences were worse than predicting none (1.04 against 0.54 J/m²). The dipole is unchecked. Where two metals' barriers were calculated to differ by 0.65 eV or more, the measured difference was typically a third of that, so a ranking of metals is the calculation's, and may not hold in real contacts. The 25 electron barriers that were calculated at 0.6 eV or less, with 1.5 eV or more for holes, were 0.5 eV too low on average. About a fifth of the library was added after this comparison: most of its magnets, ordered alloys and semimetals, every crystal of over 24 atoms, and those with Pr, Nd or a noble gas. Eleven electron barriers with those metals, seven of them Cr's, were then 0.77 eV off, or 0.43 without Cr on BN, which was 2.2 eV too low. Three more were stopped unfinished.", "properties": {"electron barrier": {"bar": "missed, with an error in a change of substrate of 0.63 eV, against a bar of 0.40 and 1.31 for predicting no change", "least_change_taken_as_resolved": "0.65 eV"}, "hole barrier": {"bar": "missed, with an error in a change of substrate of 0.80 eV, against a bar of 0.40 and 1.71 for predicting no change", "least_change_taken_as_resolved": "0.8 eV"}}, "failed": {"a barrier's change between two metals on one substrate": "an error of 0.44 eV, against a bar of 0.40 and 0.38 for predicting no change", "work of separation": "an error in a change of 1.04 J/m², against a bar of 0.45 and 0.54 for predicting no change"}}, "warnings": ["Nothing tests whether the two crystals would react, or whether this interface could be grown. Other faces, endings or oxygen contents can give very different values."], "caution": "Some of these results are doubtful; see the notes after them.", "substrate": {"formula": "BaAgP", "space_group": "P6_3/mmc", "lattice_lengths_A": [4.484, 4.484, 8.865], "face": "(10-10)", "cells_in_the_ending": 1, "outer_planes_before_relaxing": "Ag, P at 1.3 Å, Ba₂ at 2.6 Å", "hse06_gap_eV": 0.73, "r2scan_rvv10_gap_without_spin_orbit_coupling_eV": 0.39, "spin_orbit_coupling_included": true, "bare_ionisation_energy_eV": 3.65, "bare_electron_affinity_eV": 2.92}, "film": {"formula": "Pd", "space_group": "Fm-3m", "lattice_lengths_A": [3.897, 3.897, 3.897], "face": "(100)", "cells_in_the_ending": 1, "outer_planes_before_relaxing": "Pd, Pd at 1.9 Å", "note": "The lattice lengths are the unstrained crystal's, and the bare levels the strained film's.", "bare_work_function_eV": 5.15}, "fit": "10 cells of Pd(100) on 2 of BaAgP(10-10), with [021] along [0001], in 79.5 Å² and 132 atoms; the film is strained by +2.9% and +1.7% in the plane and −3.6% along its normal", "values": {"electron_barrier_eV": 0.6, "hole_barrier_eV": 0.14, "work_of_separation_J_per_m2": 2.63, "shortest_distance_across_A": 2.18, "interface_dipole_eV": 1.63}, "standard_errors": {"electron_barrier_eV": 0.2, "hole_barrier_eV": 0.2, "interface_dipole_eV": 0.2}, "definitions": {"electron_barrier_eV": "The substrate's conduction edge less the Fermi level.", "hole_barrier_eV": "The Fermi level less the substrate's valence edge.", "work_of_separation_J_per_m2": "The energy to part the interface into two relaxed slabs, with the film still strained.", "shortest_distance_across_A": "The shortest distance between an atom of the substrate and one of the film.", "interface_dipole_eV": "How far joining raises the film's levels against the substrate's, from where a common vacuum level puts them.", "standard_errors": "Rough allowances for tied endings, a field in a slab, charge in r²SCAN's bands or a semimetal's gap on the k-mesh. They aren't statistical, and leave out the method's own error."}, "search": ["the learned potential PET-MAD, with D3's dispersion, relaxed 32 placings, and has a work of separation of 2.70 J/m² for this one", "BaAgP ends, before relaxing and in one cell of its face, in Ag, P at 1.3 Å, Ba₂ at 2.6 Å"], "other_endings": [], "bonding": "shortest distance across 2.18 Å (Pd–P, the film's atom first); contacts within 1.17 times their covalent radii and 0.7 Å of both atoms' shortest: Pd–P 13.8 per nm² at 2.18–2.64 Å, Pd–Ag 10.1 per nm² at 2.61–2.94 Å, Pd–Ba 3.8 per nm² at 3.03–3.45 Å", "structure": {"cell_A": [[0.0, 8.865, 0.0], [-8.967, 0.0, 0.0], [0.0, 0.0, 48.0]], "symbols": "Ag P Ba Ba Ag P Ag P Ba Ba Ag P Ag P Ba Ba Ag P Ag P Ba Ba Ag P Ag P Ba Ba Ag P Ag P Ba Ba P Ag Ag P Ba Ba Ag P Ag P Ba Ba Ag P Ag P Ba Ba Ag P Ag P Ba Ba Ag P Ag P Ba Ba Ag P Ag P Ba Ba P Ag Pd Pd Pd Pd Pd Pd Pd Pd Pd Pd Pd Pd Pd Pd Pd Pd Pd Pd Pd Pd Pd Pd Pd Pd Pd Pd Pd Pd Pd Pd Pd Pd Pd Pd Pd Pd Pd Pd Pd Pd Pd Pd Pd Pd Pd Pd Pd Pd Pd Pd Pd Pd Pd Pd Pd Pd Pd Pd Pd Pd", "substrate_atoms": 72, "positions_from_the_learned_potential_A": [[-2.24, 6.65, 6.96], [-4.48, 6.65, 7.92], [-2.24, 0.03, 9.24], [-2.24, 4.4, 9.24], [-0.0, 6.65, 10.49], [-8.97, 2.22, 10.46], [-2.24, 2.22, 11.81], [-2.24, 6.65, 11.76], [-4.48, 0.0, 13.09], [-4.48, 4.43, 13.09], [-2.24, 6.65, 14.38], [-2.24, 2.22, 14.38], [-4.48, 2.22, 15.68], [-4.48, 6.65, 15.68], [-2.24, 0.0, 16.97], [-2.24, 4.43, 16.97], [-0.0, 6.65, 18.27], [-0.0, 2.22, 18.27], [-2.24, 2.22, 19.56], [-2.24, 6.65, 19.56], [-4.48, 0.0, 20.86], [-4.48, 4.43, 20.86], [-2.24, 6.65, 22.15], [-2.24, 2.22, 22.15], [-4.48, 2.22, 23.45], [-4.48, 6.65, 23.45], [-2.24, 0.0, 24.74], [-2.24, 4.43, 24.74], [-0.02, 6.62, 26.03], [-8.95, 2.22, 26.11], [-2.23, 2.26, 27.17], [-2.21, 6.67, 27.3], [-4.44, 8.6, 28.58], [-4.6, 4.91, 28.79], [-8.11, 1.42, 31.44], [-2.98, 2.54, 29.75], [-6.72, 6.65, 6.96], [-8.97, 6.65, 7.92], [-6.72, 0.03, 9.24], [-6.73, 4.4, 9.24], [-4.49, 6.65, 10.49], [-4.48, 2.22, 10.46], [-6.72, 2.22, 11.81], [-6.73, 6.65, 11.76], [-8.97, 0.0, 13.09], [-8.97, 4.43, 13.09], [-6.73, 6.65, 14.38], [-6.73, 2.22, 14.38], [-8.97, 2.22, 15.68], [-8.97, 6.65, 15.68], [-6.73, 0.0, 16.97], [-6.73, 4.43, 16.97], [-4.48, 6.65, 18.27], [-4.48, 2.22, 18.27], [-6.73, 2.22, 19.56], [-6.73, 6.65, 19.56], [-8.97, 0.0, 20.86], [-8.97, 4.43, 20.86], [-6.73, 6.65, 22.15], [-6.73, 2.22, 22.15], [-8.97, 2.22, 23.45], [-8.97, 6.65, 23.45], [-6.73, 0.0, 24.74], [-6.73, 4.43, 24.74], [-4.47, 6.62, 25.97], [-4.49, 2.22, 26.07], [-6.71, 2.24, 27.24], [-6.76, 6.68, 27.23], [-8.94, 8.7, 28.72], [-0.09, 4.53, 28.88], [-4.33, 7.37, 31.74], [-5.94, 2.09, 29.88], [-8.48, 1.22, 41.04], [-1.3, 2.11, 39.2], [-8.48, 1.22, 37.34], [-1.3, 2.13, 35.47], [-8.4, 1.27, 33.67], [-1.26, 2.11, 31.68], [-5.79, 2.11, 41.04], [-7.58, 2.99, 39.2], [-5.79, 2.11, 37.34], [-7.55, 3.02, 35.48], [-5.78, 2.05, 33.48], [-7.5, 3.54, 31.52], [-3.1, 2.99, 41.04], [-4.89, 3.88, 39.2], [-3.1, 2.99, 37.34], [-4.87, 3.88, 35.42], [-3.08, 2.93, 33.56], [-4.76, 3.74, 31.65], [-7.58, 7.43, 41.04], [-0.41, 8.31, 39.2], [-7.58, 7.43, 37.34], [-0.41, 8.3, 35.47], [-7.57, 7.36, 33.61], [-0.36, 8.39, 31.78], [-4.89, 8.31, 41.04], [-6.69, 0.33, 39.2], [-4.89, 8.31, 37.34], [-6.68, 0.34, 35.5], [-4.9, 8.3, 33.71], [-6.5, 8.75, 31.48], [-2.2, 0.34, 41.04], [-4.0, 1.22, 39.2], [-2.2, 0.33, 37.34], [-3.99, 1.25, 35.49], [-2.2, 0.31, 33.65], [-3.87, 0.85, 31.61], [-6.69, 4.77, 41.04], [-8.48, 5.65, 39.2], [-6.69, 4.77, 37.34], [-8.51, 5.66, 35.48], [-6.66, 4.79, 33.63], [-8.79, 5.84, 31.58], [-4.0, 5.65, 41.04], [-5.79, 6.54, 39.2], [-4.0, 5.65, 37.34], [-5.78, 6.51, 35.5], [-4.01, 5.7, 33.39], [-6.14, 6.08, 31.29], [-1.31, 6.54, 41.04], [-3.1, 7.43, 39.2], [-1.3, 6.54, 37.34], [-3.09, 7.4, 35.5], [-1.41, 6.56, 33.55], [-2.38, 7.07, 30.72], [-0.41, 3.88, 41.04], [-2.2, 4.77, 39.2], [-0.41, 3.88, 37.34], [-2.24, 4.76, 35.44], [-0.39, 3.94, 33.57], [-2.21, 4.6, 31.59]], "relaxed_positions_A": [[-2.24, 6.65, 6.96], [-4.48, 6.65, 7.92], [-2.24, 0.03, 9.24], [-2.24, 4.4, 9.24], [-0.0, 6.65, 10.49], [-8.97, 2.22, 10.46], [-2.24, 2.22, 11.81], [-2.24, 6.65, 11.76], [-4.48, 0.0, 13.09], [-4.48, 4.43, 13.09], [-2.24, 6.65, 14.38], [-2.24, 2.22, 14.38], [-4.48, 2.22, 15.68], [-4.48, 6.65, 15.68], [-2.24, 0.0, 16.97], [-2.24, 4.43, 16.97], [0.0, 6.65, 18.27], [0.0, 2.22, 18.27], [-2.24, 2.22, 19.56], [-2.24, 6.65, 19.56], [-4.48, 0.0, 20.86], [-4.48, 4.43, 20.86], [-2.24, 6.65, 22.15], [-2.24, 2.22, 22.15], [-4.48, 2.22, 23.45], [-4.48, 6.65, 23.45], [-2.24, 0.0, 24.74], [-2.24, 4.43, 24.74], [-0.02, 6.63, 26.02], [-8.95, 2.21, 26.12], [-2.24, 2.25, 27.18], [-2.22, 6.66, 27.29], [-4.44, 8.59, 28.57], [-4.59, 4.93, 28.79], [-8.11, 1.42, 31.51], [-2.98, 2.51, 29.79], [-6.72, 6.65, 6.96], [-8.97, 6.65, 7.92], [-6.72, 0.03, 9.24], [-6.73, 4.4, 9.24], [-4.49, 6.65, 10.49], [-4.48, 2.22, 10.46], [-6.72, 2.22, 11.81], [-6.73, 6.65, 11.76], [-8.97, 0.0, 13.09], [-8.97, 4.43, 13.09], [-6.73, 6.65, 14.38], [-6.73, 2.22, 14.38], [-8.97, 2.22, 15.68], [-8.97, 6.65, 15.68], [-6.73, 0.0, 16.97], [-6.73, 4.43, 16.97], [-4.48, 6.65, 18.27], [-4.48, 2.22, 18.27], [-6.73, 2.22, 19.56], [-6.73, 6.65, 19.56], [-8.97, 0.0, 20.86], [-8.97, 4.43, 20.86], [-6.73, 6.65, 22.15], [-6.73, 2.22, 22.15], [-8.97, 2.22, 23.45], [-8.97, 6.65, 23.45], [-6.73, 0.0, 24.74], [-6.73, 4.43, 24.74], [-4.48, 6.63, 25.96], [-4.48, 2.22, 26.09], [-6.71, 2.24, 27.24], [-6.76, 6.69, 27.22], [-8.95, 8.7, 28.7], [-0.07, 4.52, 28.86], [-4.28, 7.33, 31.78], [-5.93, 2.07, 29.91], [-8.48, 1.2, 41.06], [-1.3, 2.09, 39.21], [-8.48, 1.2, 37.36], [-1.29, 2.12, 35.51], [-8.42, 1.25, 33.72], [-1.26, 2.07, 31.7], [-5.79, 2.09, 41.06], [-7.58, 2.98, 39.21], [-5.79, 2.09, 37.36], [-7.54, 3.01, 35.51], [-5.78, 2.04, 33.51], [-7.47, 3.51, 31.55], [-3.1, 2.98, 41.06], [-4.89, 3.86, 39.21], [-3.1, 2.98, 37.36], [-4.86, 3.85, 35.44], [-3.07, 2.9, 33.58], [-4.73, 3.73, 31.67], [-7.58, 7.41, 41.06], [-0.41, 8.3, 39.21], [-7.58, 7.41, 37.36], [-0.41, 8.29, 35.51], [-7.58, 7.33, 33.66], [-0.33, 8.37, 31.8], [-4.89, 8.3, 41.06], [-6.69, 0.32, 39.21], [-4.89, 8.3, 37.36], [-6.67, 0.31, 35.53], [-4.92, 8.27, 33.73], [-6.51, 8.74, 31.53], [-2.2, 0.32, 41.06], [-4.0, 1.2, 39.21], [-2.2, 0.32, 37.36], [-3.99, 1.21, 35.52], [-2.2, 0.28, 33.67], [-3.91, 0.83, 31.65], [-6.69, 4.75, 41.06], [-8.48, 5.64, 39.21], [-6.69, 4.75, 37.36], [-8.52, 5.63, 35.52], [-6.68, 4.77, 33.67], [-8.76, 5.81, 31.58], [-4.0, 5.64, 41.06], [-5.79, 6.52, 39.21], [-4.0, 5.64, 37.36], [-5.78, 6.48, 35.52], [-3.98, 5.69, 33.41], [-6.11, 6.08, 31.37], [-1.31, 6.52, 41.06], [-3.1, 7.41, 39.21], [-1.3, 6.52, 37.36], [-3.09, 7.38, 35.52], [-1.38, 6.54, 33.58], [-2.36, 7.05, 30.75], [-0.41, 3.86, 41.06], [-2.2, 4.75, 39.21], [-0.41, 3.86, 37.36], [-2.24, 4.74, 35.46], [-0.41, 3.94, 33.6], [-2.19, 4.57, 31.58]], "largest_force_eV_per_A": 0.065}, "notes_on_the_results": {"known_limit": "The crystals have begun to react or mix, which the values include, where atoms have lost at least half of their shortest bonds to their own crystal and are bonded to the other: 2 P of BaAgP (from Ag to Pd) and 2 Ag of BaAgP (from P to Pd). Against measurements of liquid metals on crystals with a gap, this method's works of separation did worse than predicting no change. They are those of ideal, clean faces, and can be many times the measured ones, above all on diamond, SiC and nitrides.", "warnings": ["The Fermi level has reached r²SCAN's own valence band, whose carriers hold it back, so the barriers are less sure. The edges are read just behind the relaxed atoms.", "The joined cell has rearranged, moving an atom of P in BaAgP by 4.8 Å and an atom of Pd in Pd by 1.3 Å, and another search could end elsewhere."]}, "run_times": ["structure search with the learned potential PET-MAD and D3 (132 atoms): 348 s on 16 vCPUs (Intel Xeon).", "r²SCAN+rVV10 potentials and edges of a bulk crystal in our DFT code (6 atoms): 8 s on 16 vCPUs (AMD EPYC).", "HSE06 band edges of a bulk crystal in our DFT code (6 atoms): 8 s on 16 vCPUs (AMD EPYC).", "r²SCAN+rVV10 relaxation of a slab in our DFT code, 3 runs (60 to 132 atoms): 70 to 526 s each on 16 vCPUs (AMD EPYC, Intel Xeon).", "r²SCAN+rVV10 single point of a slab in our DFT code, 3 runs (60 to 132 atoms): 69 to 704 s each on 16 vCPUs (AMD EPYC, Intel Xeon)."]}